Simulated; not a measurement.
{"material": "Fm-3m Pd(111) on P2₁/m V₂O₅(001)", "family": "metals on semiconductors and insulators", "design": {"substrate": "V2O5", "film": "Pd", "fit": 1}, "method": "One abrupt interface between two stoichiometric slabs in vacuum, at 0 K, with the film strained to the substrate. Each crystal was relaxed beforehand in r²SCAN+rVV10 in VASP. The learned potential PET-MAD ranked its faces and endings, and with D3 chose the arrangement, and but for a ferromagnet set the film's thinning and inner displacements and each slab's far face, which DFT holds as they are. r²SCAN+rVV10 in our DFT code (PAW, 480 eV, dipole correction) relaxed up to 6 Å on each side of the interface, and the same atoms of each slab alone, for up to three pairs of endings. The values are those of the pair with the highest work of separation less what its two cuts cost in the potential. Band edges are those of the unstrained bulk crystals in HSE06, plus any spin–orbit shift from r²SCAN in VASP, lined up by the atoms' potentials in each slab's middle, and followed to the interface along any field there.", "check_against_measurements": {"summary": "The barriers were compared with published measurements on 249 pairs, whatever face was measured and with a pair's two barriers related by its measured gap, and were 0.45 eV off for electrons and 0.53 for holes (root mean square), with the largest misses on wide gaps. Their differences between two substrates under one metal beat predicting none, though for electrons only narrowly without the gaps of over 5 eV, but those between two metals on one substrate didn't: they were 0.44 eV off against 0.38, though 70% of those measured at 0.2 eV or more had the right sign. The works were compared with those of 62 pairs, mostly from liquid drops on ceramics or glass and then raised by 28% (the median by which the solid metals' calculated surface energies exceed their liquids' measured surface tensions), and were 0.76 J/m² too high on average, most of all on nitrides, SiC and diamond, and their differences were worse than predicting none (1.04 against 0.54 J/m²). The dipole is unchecked. Where two metals' barriers were calculated to differ by 0.65 eV or more, the measured difference was typically a third of that, so a ranking of metals is the calculation's, and may not hold in real contacts. The 25 electron barriers that were calculated at 0.6 eV or less, with 1.5 eV or more for holes, were 0.5 eV too low on average. About a fifth of the library was added after this comparison: most of its magnets, ordered alloys and semimetals, every crystal of over 24 atoms, and those with Pr, Nd or a noble gas. Eleven electron barriers with those metals, seven of them Cr's, were then 0.77 eV off, or 0.43 without Cr on BN, which was 2.2 eV too low. Three more were stopped unfinished.", "properties": {"electron barrier": {"bar": "missed, with an error in a change of substrate of 0.63 eV, against a bar of 0.40 and 1.31 for predicting no change", "least_change_taken_as_resolved": "0.65 eV"}, "hole barrier": {"bar": "missed, with an error in a change of substrate of 0.80 eV, against a bar of 0.40 and 1.71 for predicting no change", "least_change_taken_as_resolved": "0.8 eV"}}, "failed": {"a barrier's change between two metals on one substrate": "an error of 0.44 eV, against a bar of 0.40 and 0.38 for predicting no change", "work of separation": "an error in a change of 1.04 J/m², against a bar of 0.45 and 0.54 for predicting no change"}}, "known_limit": "Against measurements of liquid metals on crystals with a gap, this method's works of separation did worse than predicting no change. They are those of ideal, clean faces, and can be many times the measured ones, above all on diamond, SiC and nitrides.", "warnings": ["Nothing tests whether the two crystals would react, or whether this interface could be grown. Other faces, endings or oxygen contents can give very different values."], "caution": "Some of these results are doubtful; see the notes after them.", "substrate": {"formula": "V2O5", "space_group": "P2_1/m", "lattice_lengths_A": [6.248, 3.549, 6.996], "face": "(001)", "cells_in_the_ending": 1, "outer_planes_before_relaxing": "O, VO at 1.5 Å, O₂ at 2.2 Å, V at 2.8 Å", "hse06_gap_eV": 2.83, "spin_orbit_coupling_included": false, "bare_ionisation_energy_eV": 9.77, "bare_electron_affinity_eV": 6.94}, "film": {"formula": "Pd", "space_group": "Fm-3m", "lattice_lengths_A": [3.897, 3.897, 3.897], "face": "(111)", "cells_in_the_ending": 1, "outer_planes_before_relaxing": "Pd, Pd at 2.3 Å", "bare_work_function_eV": 5.38}, "fit": "7 cells of Pd(111) on 2 of V₂O₅(001), with [12-3] along [010], in 44.4 Å² and 126 atoms; the film is strained by −1.1% and −2.6% in the plane and +2.0% along its normal", "values": {"electron_barrier_eV": 0.35, "hole_barrier_eV": 2.48, "work_of_separation_J_per_m2": 0.86, "shortest_distance_across_A": 2.1, "interface_dipole_eV": -1.91}, "standard_errors": {"electron_barrier_eV": 0.2, "hole_barrier_eV": 0.2}, "definitions": {"electron_barrier_eV": "The substrate's conduction edge less the Fermi level.", "hole_barrier_eV": "The Fermi level less the substrate's valence edge.", "work_of_separation_J_per_m2": "The energy to part the interface into two relaxed slabs, with the film still strained.", "shortest_distance_across_A": "The shortest distance between an atom of the substrate and one of the film.", "interface_dipole_eV": "How far joining raises the film's levels against the substrate's, from where a common vacuum level puts them.", "standard_errors": "Rough allowances for tied endings, a field in a slab or charge in r²SCAN's bands. They aren't statistical, and leave out the method's own error."}, "search": ["the learned potential PET-MAD, with D3's dispersion, relaxed 32 placings, and has a work of separation of 1.01 J/m² for this one", "V₂O₅ ends, before relaxing and in one cell of its face, in O, VO at 1.5 Å, O₂ at 2.2 Å, V at 2.8 Å"], "other_endings": [], "bonding": "shortest distance across 2.10 Å (Pd–O, the film's atom first); contacts within 1.17 times their covalent radii and 0.7 Å of both atoms' shortest: Pd–O 9.0 per nm² at 2.10–2.25 Å", "structure": {"cell_A": [[-7.098, 0.0, 0.0], [-3.549, -6.248, 0.0], [0.0, 0.0, 48.0]], "symbols": "O O V O O V O O V O O V O O O O V O O V O O V O O V O O O O V O O V O O V O O V O O O O V O O V O O V O O V O O O O V O O V O O V O O V O O O O V O O V O O V O O V O O Pd Pd Pd Pd Pd Pd Pd Pd Pd Pd Pd Pd Pd Pd Pd Pd Pd Pd Pd Pd Pd Pd Pd Pd Pd Pd Pd Pd Pd Pd Pd Pd Pd Pd Pd Pd Pd Pd Pd Pd Pd Pd", "substrate_atoms": 84, "positions_from_the_learned_potential_A": [[-4.43, -4.37, 6.99], [-4.44, -0.36, 8.37], [-4.43, -4.76, 8.49], [-6.21, -4.74, 9.1], [-4.44, -2.87, 9.23], [-4.44, -1.34, 9.79], [-6.21, -1.04, 10.25], [-4.44, -5.43, 10.73], [-6.21, -5.11, 11.18], [-6.21, -3.58, 11.71], [-4.44, -1.72, 11.88], [-6.21, -1.68, 12.48], [-6.21, -6.1, 12.61], [-4.44, -4.3, 13.98], [-6.21, -2.1, 13.99], [-4.44, -0.3, 15.36], [-4.44, -4.69, 15.51], [-6.21, -4.69, 16.11], [-4.44, -2.82, 16.26], [-4.44, -1.27, 16.79], [-6.21, -0.96, 17.26], [-4.44, -5.4, 17.71], [-6.21, -5.09, 18.18], [-6.21, -3.54, 18.71], [-4.44, -1.67, 18.86], [-6.21, -1.67, 19.46], [-6.21, -6.06, 19.61], [-4.44, -4.26, 20.98], [-6.21, -2.06, 20.99], [-4.43, -0.23, 22.38], [-4.43, -4.62, 22.49], [-6.21, -4.63, 23.11], [-4.44, -2.75, 23.24], [-4.44, -1.22, 23.77], [-6.21, -0.92, 24.28], [-4.43, -5.31, 24.74], [-6.21, -4.98, 25.14], [-6.2, -3.46, 25.7], [-4.43, -1.57, 25.83], [-6.19, -1.53, 26.38], [-6.21, -5.96, 26.61], [-6.11, -2.04, 27.94], [-7.98, -4.37, 6.99], [-0.89, -0.36, 8.37], [-7.98, -4.76, 8.49], [-9.76, -4.74, 9.1], [-7.99, -2.87, 9.23], [-0.89, -1.34, 9.79], [-2.66, -1.04, 10.25], [-7.99, -5.43, 10.73], [-9.76, -5.11, 11.18], [-2.66, -3.58, 11.71], [-7.99, -1.72, 11.88], [-2.66, -1.68, 12.48], [-9.76, -6.1, 12.61], [-7.99, -4.3, 13.98], [-2.66, -2.1, 13.99], [-0.89, -0.3, 15.36], [-7.99, -4.69, 15.51], [-9.76, -4.69, 16.11], [-7.99, -2.82, 16.26], [-0.89, -1.27, 16.79], [-2.66, -0.96, 17.26], [-7.99, -5.4, 17.71], [-9.76, -5.09, 18.18], [-2.66, -3.54, 18.71], [-7.99, -1.67, 18.86], [-2.66, -1.67, 19.46], [-9.76, -6.06, 19.61], [-7.99, -4.26, 20.98], [-2.66, -2.06, 20.99], [-0.88, -0.24, 22.37], [-7.99, -4.62, 22.49], [-2.66, -4.62, 23.11], [-7.98, -2.75, 23.25], [-0.88, -1.21, 23.77], [-2.65, -0.93, 24.28], [-7.99, -5.3, 24.74], [-9.76, -4.99, 25.16], [-2.66, -3.47, 25.72], [-7.98, -1.58, 25.88], [-2.65, -1.52, 26.37], [-9.76, -5.97, 26.64], [-2.7, -1.98, 27.95], [-6.39, -5.23, 41.01], [-6.89, -3.75, 38.71], [-7.4, -2.26, 36.44], [-6.36, -5.25, 34.17], [-6.84, -3.79, 31.92], [-7.8, -4.98, 29.59], [-5.88, -2.55, 41.01], [-6.39, -1.07, 38.71], [-3.34, -5.83, 36.44], [-5.86, -2.57, 34.18], [-6.33, -1.08, 31.93], [-7.34, -2.3, 29.68], [-3.86, -4.34, 41.01], [-4.36, -2.85, 38.71], [-4.86, -1.37, 36.44], [-3.83, -4.36, 34.16], [-4.31, -2.89, 31.93], [-5.29, -4.09, 29.61], [-3.35, -1.66, 41.01], [-3.85, -0.18, 38.71], [-7.9, -4.94, 36.44], [-3.32, -1.68, 34.17], [-3.81, -0.21, 31.9], [-4.78, -1.38, 29.66], [-8.42, -3.44, 41.01], [-1.82, -1.96, 38.71], [-2.33, -0.47, 36.44], [-8.4, -3.47, 34.17], [-1.76, -1.99, 31.9], [-2.75, -3.24, 29.62], [-0.81, -0.77, 41.01], [-4.87, -5.53, 38.71], [-5.37, -4.04, 36.44], [-0.79, -0.78, 34.17], [-4.82, -5.57, 31.86], [-2.23, -0.48, 29.6], [-8.93, -6.12, 41.01], [-9.43, -4.64, 38.71], [-2.83, -3.15, 36.44], [-8.9, -6.13, 34.17], [-9.39, -4.65, 31.85], [-10.35, -5.86, 29.56]], "relaxed_positions_A": [[-4.43, -4.37, 6.99], [-4.44, -0.36, 8.37], [-4.43, -4.76, 8.49], [-6.21, -4.74, 9.1], [-4.44, -2.87, 9.23], [-4.44, -1.34, 9.79], [-6.21, -1.04, 10.25], [-4.44, -5.43, 10.73], [-6.21, -5.11, 11.18], [-6.21, -3.58, 11.71], [-4.44, -1.72, 11.88], [-6.21, -1.68, 12.48], [-6.21, -6.1, 12.61], [-4.44, -4.3, 13.98], [-6.21, -2.1, 13.99], [-4.44, -0.3, 15.36], [-4.44, -4.69, 15.51], [-6.21, -4.69, 16.11], [-4.44, -2.82, 16.26], [-4.44, -1.27, 16.79], [-6.21, -0.96, 17.26], [-4.44, -5.4, 17.71], [-6.21, -5.09, 18.18], [-6.21, -3.54, 18.71], [-4.44, -1.67, 18.86], [-6.21, -1.67, 19.46], [-6.21, -6.06, 19.61], [-4.44, -4.26, 20.98], [-6.21, -2.06, 20.99], [-4.44, -0.24, 22.38], [-4.43, -4.61, 22.49], [-6.21, -4.65, 23.1], [-4.44, -2.76, 23.24], [-4.43, -1.22, 23.77], [-6.21, -0.92, 24.3], [-4.43, -5.33, 24.73], [-6.21, -5.0, 25.15], [-6.21, -3.48, 25.71], [-4.43, -1.6, 25.82], [-6.19, -1.57, 26.37], [-6.22, -5.98, 26.6], [-6.11, -2.06, 27.96], [-7.98, -4.37, 6.99], [-0.89, -0.36, 8.37], [-7.98, -4.76, 8.49], [-9.76, -4.74, 9.1], [-7.99, -2.87, 9.23], [-0.89, -1.34, 9.79], [-2.66, -1.04, 10.25], [-7.99, -5.43, 10.73], [-9.76, -5.11, 11.18], [-2.66, -3.58, 11.71], [-7.99, -1.72, 11.88], [-2.66, -1.68, 12.48], [-9.76, -6.1, 12.61], [-7.99, -4.3, 13.98], [-2.66, -2.1, 13.99], [-0.89, -0.3, 15.36], [-7.99, -4.69, 15.51], [-9.76, -4.69, 16.11], [-7.99, -2.82, 16.26], [-0.89, -1.27, 16.79], [-2.66, -0.96, 17.26], [-7.99, -5.4, 17.71], [-9.76, -5.09, 18.18], [-2.66, -3.54, 18.71], [-7.99, -1.67, 18.86], [-2.66, -1.67, 19.46], [-9.76, -6.06, 19.61], [-7.99, -4.26, 20.98], [-2.66, -2.06, 20.99], [-0.88, -0.24, 22.38], [-7.99, -4.6, 22.5], [-2.66, -4.63, 23.11], [-7.98, -2.76, 23.24], [-0.88, -1.21, 23.77], [-2.66, -0.93, 24.29], [-7.99, -5.33, 24.73], [-9.76, -5.01, 25.17], [-2.66, -3.49, 25.76], [-7.98, -1.6, 25.86], [-2.65, -1.57, 26.35], [-9.76, -6.0, 26.64], [-2.7, -1.94, 27.97], [-6.4, -5.23, 41.05], [-6.9, -3.75, 38.75], [-7.4, -2.26, 36.48], [-6.36, -5.26, 34.2], [-6.85, -3.8, 31.94], [-7.8, -4.99, 29.6], [-5.89, -2.55, 41.05], [-6.39, -1.07, 38.75], [-3.35, -5.83, 36.48], [-5.87, -2.57, 34.2], [-6.34, -1.09, 31.94], [-7.32, -2.31, 29.68], [-3.86, -4.34, 41.05], [-4.37, -2.86, 38.75], [-4.87, -1.37, 36.48], [-3.83, -4.36, 34.19], [-4.32, -2.89, 31.93], [-5.28, -4.12, 29.62], [-3.36, -1.66, 41.05], [-3.86, -0.18, 38.75], [-7.91, -4.94, 36.48], [-3.33, -1.68, 34.19], [-3.81, -0.22, 31.9], [-4.78, -1.39, 29.65], [-8.43, -3.45, 41.05], [-1.83, -1.96, 38.75], [-2.33, -0.48, 36.48], [-8.4, -3.47, 34.19], [-1.77, -2.0, 31.91], [-2.74, -3.25, 29.61], [-0.82, -0.77, 41.05], [-4.87, -5.53, 38.75], [-5.38, -4.05, 36.48], [-0.79, -0.79, 34.2], [-4.83, -5.58, 31.89], [-2.22, -0.5, 29.6], [-8.93, -6.12, 41.05], [-9.44, -4.64, 38.75], [-2.84, -3.15, 36.48], [-8.9, -6.13, 34.2], [-9.39, -4.66, 31.88], [-10.34, -5.86, 29.58]], "largest_force_eV_per_A": 0.014}, "notes_on_the_results": {"warnings": ["The Fermi level has reached r²SCAN's own conduction band, whose carriers hold it back, so the barriers are less sure. The edges are read just behind the relaxed atoms."]}, "run_times": ["structure search with the learned potential PET-MAD and D3 (126 atoms): 202 s on 16 vCPUs (Intel Xeon).", "r²SCAN+rVV10 potentials and edges of a bulk crystal in our DFT code (14 atoms): 6 s on 16 vCPUs (AMD EPYC).", "HSE06 band edges of a bulk crystal in our DFT code (14 atoms): 11 s on 16 vCPUs (AMD EPYC).", "r²SCAN+rVV10 relaxation of a slab in our DFT code, 3 runs (42 to 126 atoms): 67 to 2,188 s each on 16 vCPUs (AMD EPYC, Intel Xeon).", "r²SCAN+rVV10 single point of a slab in our DFT code, 3 runs (42 to 126 atoms): 115 to 623 s each on 16 vCPUs (AMD EPYC, Intel Xeon)."]}